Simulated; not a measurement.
{"formula": "Na6OBr4", "space_group": "R-3c", "property": "effective masses", "method": {"name": "r²SCAN without spin–orbit coupling or phonons, as the bare bands' conductivity masses, averaged over each edge's carriers at 300 K", "program": "The DFT code and BoltzTraP2 26.3.1", "known_error": "In our tests against HSE06 with spin–orbit coupling, r²SCAN's mean masses were 8% off for the electrons of 12 semiconductors and 13% off for the holes of nine, which were mostly too light."}, "notes": ["A carrier's mass is the harmonic mean over directions.", "The distance to the next band is the least at one k-point, among the states within 0.1 eV of the edge.", "Values are capped at 50 mₑ. A heavier mass is only rough, and the interpolation's noise can make it far too light.", "The remaining notes are on the crystal's structure and ground state.", "The gap in r²SCAN is typically 20 to 30% too narrow, by our tests."], "structure": {"cell": {"a": 11.311, "c": 14.099}, "sites": [["Na", "36f", 0.0223, 0.1717, 0.4064], ["O", "6b", 0, 0, 0], ["Br", "6a", 0, 0, 0.25], ["Br", "18e", 0.3574, 0, 0.25]], "relaxed_in": "r²SCAN", "starting_structure": "a guess, made by putting other elements into another crystal's structure, and relaxing or resizing it with learned potentials"}, "values": {"electron_mass_mₑ": 0.36, "electron_masses_by_direction_mₑ": {"in the ab plane": 0.36, "along c": 0.35}, "electron_density_of_states_mass_mₑ": 0.35, "effective_density_of_conduction_states_at_300_K_per_cm3": 5.2e+18, "conduction_bottom_at": "Γ", "distance_to_the_next_conduction_band_eV": 2.11, "hole_mass_mₑ": 2.4, "hole_masses_by_direction_mₑ": {"in the ab plane": "over 50", "along c": 0.81}, "hole_density_of_states_mass_mₑ": 9.7, "effective_density_of_valence_states_at_300_K_per_cm3": 7.6e+20, "valence_top_at": "Γ", "distance_to_the_next_valence_band_eV": 0.15}, "ground_state": {"method": "r²SCAN", "program": "dft", "energy_above_hull_meV_per_atom": 34, "magnetic_order": "none"}, "notes_on_the_results": {"notes": ["Holes, whose edge lies at Γ: 500 mₑ in the ab plane and 0.81 along c, with a harmonic mean of 2.43. Their density-of-states mass, with all bands and valleys, is 9.73 mₑ. At the edge's own wavevector, the next band lies 0.25 eV lower. Among the states within 0.1 eV of the edge, that vertical distance falls to about 0.15 eV."]}, "run_times": {"this_property": ["r²SCAN single point with band energies, 6 runs (22 atoms, 3×3×3 k-mesh): from 12 s (bands at 16 k-points) to 40 s (bands at 320 k-points) on 16 vCPUs, summing to 2.6 min.", "BoltzTraP2, band interpolation and Boltzmann transport (22 atoms, 7 bands, 614 irreducible k-points): 10 s on 4 vCPUs (AMD EPYC).", "Together these used 42 vCPU-minutes."]}}